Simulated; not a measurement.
{"property": "energy of slip along a plane", "host": "Be", "host_structure": "hcp", "slip": "slip by 1/3[1 -1 0 0] on (0 0 0 1)", "series": ["The slip by 1/3[1 -1 0 0] on (0 0 0 1) in hcp crystals", "Slip in hcp Be"], "definition": "It's the generalised stacking-fault energy: the excess over the perfect crystal, for each unit of area, as the crystal above a plane slips on that below. Its highest value is the unstable fault energy, and isn't a dislocation's Peierls barrier. On the straight path the atoms and the cell relax only along the normal. No atom relaxes along the vector, and the plane keeps its smallest cell, so a lower route may exist.", "method": "r²SCAN, with plane waves and PAW, in a leaning periodic cell of 12 atoms with no vacuum, and one slip plane in its 21 Å. The learned potential PET-MAD mapped 77 shifts, up to 0.5 Å to either side of the straight path. It found no route over 4% lower, and r²SCAN's top fell by under 2% when it was shaken and freed sideways. The plane waves faded out smoothly about a cutoff of 300 eV, with Gaussian smearing of 0.2 eV, and energies are taken to zero width. It was relaxed on 20×20×2 k-points, and its energy is on 38×38×4. The DFT code's search for lower electronic states ran on each final structure, and included magnetic ones. PBEsol, RPBE and LDA repeated the highest points and the end as single points on r²SCAN's structures, at 300, 300 and 300 eV. The structures were scaled by 0.997 for PBEsol, 1.008 for RPBE and 0.984 for LDA, which brings the pure host to that functional's own volume. There is no spin–orbit coupling, and no vibration or temperature. Neighbours are listed out to 2.70 Å, or to 1.22 times the nearest one's distance if that is more.", "known_errors": "The energy of slip hasn't been checked against measurements. Cells half as long again moved six curves' tops by 0.3% on average. A search on a wider grid, with about four times the points, found no lower unbroken path for any of 20 curves drawn at random.", "geometry_r2SCAN": {"vector_in_the_printed_cells_ang": [0.0, 1.306, 0.0], "its_length_ang": 1.306, "gap_between_the_atomic_planes_ang": 1.785}, "straight_path": {"highest_energy_mJ_per_m2": {"r2SCAN": 858, "PBEsol": 830, "RPBE": 804, "LDA": 856}, "agreement": "The methods agree on the sign. They span 54, or 6% of their mean size.", "its_share_of_the_vector": 0.6, "steepest_slope_r2SCAN_GPa": 17.0, "curve_r2SCAN": {"share_of_the_vector": [0.1, 0.2, 0.3, 0.4, 0.5, 0.6, 0.7, 0.8, 0.9, 1.0], "energy_mJ_per_m2": [63.5, 226, 439, 652, 809, 858, 805, 687, 573, 526], "restoring_stress_GPa": [9.25, 14.99, 16.99, 14.78, 7.78, -0.42, -6.85, -9.59, -6.81, 0.0], "expansion_along_the_normal_ang": [0.01, 0.02, 0.05, 0.07, 0.09, 0.1, 0.1, 0.08, 0.06, 0.05], "shortest_distance_across_the_plane_ang": ["Be–Be 2.18", "Be–Be 2.18", "Be–Be 2.18", "Be–Be 2.20", "Be–Be 2.21", "Be–Be 2.22", "Be–Be 2.22", "Be–Be 2.22", "Be–Be 2.23", "Be–Be 2.25"]}, "at_the_highest_point_r2SCAN": {"on_the_coarser_mesh_mJ_per_m2": 834, "nearest_inequivalent_atoms": [{"element": "Be", "height_ang": -4.52, "neighbours_ang": "6 Be at 2.208, 6 Be at 2.262"}, {"element": "Be", "height_ang": -2.74, "neighbours_ang": "3 Be at 2.206, 3 Be at 2.211, 6 Be at 2.262"}, {"element": "Be", "height_ang": -0.95, "neighbours_ang": "3 Be at 2.211, 2 Be at 2.221, 6 Be at 2.262, 1 Be at 2.641"}], "cell_ang": [[2.262, 0.0, 0.0], [1.131, 1.959, 0.0], [0.0, 0.783, 21.512]], "atoms_ang": ["Be 1.131 0.653 0.844", "Be 2.262 1.306 2.627", "Be 1.131 0.653 4.410", "Be 2.262 1.306 6.193", "Be 1.131 0.653 7.971", "Be 2.262 1.306 9.755", "Be 1.131 1.436 11.662", "Be 2.262 2.089 13.446", "Be 1.131 1.436 15.224", "Be 2.262 2.089 17.007", "Be 1.131 1.436 18.790", "Be 2.262 2.089 20.573"]}}, "energy_at_the_straight_path's_end_mJ_per_m2": {"r2SCAN": 526, "PBEsol": 496, "RPBE": 502, "LDA": 494}, "perfect_crystal_r2SCAN": {"space_group": "P6_3/mmc (194)", "unstrained_cell_to_which_the_indices_refer": {"a_ang": 2.262, "b_ang": 2.262, "c_ang": 3.57, "alpha": 90.0, "beta": 90.0, "gamma": 120.0}, "bulk_modulus_at_fixed_shape_and_sites_GPa": 125, "atoms": [{"element": "Be", "neighbours_ang": "6 Be at 2.211, 6 Be at 2.262"}]}, "run_times": ["r²SCAN relaxation of the perfect crystal, in the DFT code (2 atoms): 10 s on 8 vCPUs (AMD EPYC).", "a search of paths of slip on the learned potential PET-MAD (8 atoms): 16 s on 16 vCPUs (AMD EPYC).", "r²SCAN single points of the perfect crystal, in the DFT code (12 atoms): 15 s on 8 vCPUs (Intel Xeon).", "r²SCAN relaxations and single points along a slip, in the DFT code, 2 runs (12 atoms): 334 to 638 s each on 16 vCPUs (Intel Xeon).", "PBEsol search for the perfect crystal's volume, in the DFT code (2 atoms): 5 s on 8 vCPUs (AMD EPYC).", "PBEsol single points on r²SCAN's structures, in the DFT code (12 atoms): 32 s on 16 vCPUs (Intel Xeon 6975P-C).", "RPBE search for the perfect crystal's volume, in the DFT code (2 atoms): 5 s on 8 vCPUs (AMD EPYC).", "RPBE single points on r²SCAN's structures, in the DFT code (12 atoms): 33 s on 16 vCPUs (Intel Xeon).", "LDA search for the perfect crystal's volume, in the DFT code (2 atoms): 4 s on 8 vCPUs (AMD EPYC).", "LDA single points on r²SCAN's structures, in the DFT code (12 atoms): 33 s on 16 vCPUs (Intel Xeon)."]}